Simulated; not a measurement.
{"formula": "Gd5YN6", "space_group": "C2/m", "property": "plasma frequency and Fermi velocity", "method": {"name": "r²SCAN", "program": "The DFT code and BoltzTraP2 26.3.1", "known_error": "In our tests on 28 metals, its plasma frequencies missed the measured ones by 13% in the median and were mostly too high, most of all in the magnets Fe and FeSn, at 1.7 and 2.6 times the measured."}, "notes": ["BoltzTraP2 interpolated the bands from 904 irreducible k-points. The sums over the Fermi surface are at 300 K, without spin–orbit coupling. The plasma frequency is Drude's, unscreened. All electrons are taken to have one mean free path λ, which isn't calculated. Correlations that make electrons heavier are left out.", "These are the figures of the magnetic order that is given, and can change much with that order.", "The remaining notes are on the crystal's structure and ground state.", "r²SCAN can choose the wrong magnetic order in a metal."], "caution": "Some of these results are doubtful; see the notes after them.", "structure": {"cell": {"a": 6.077, "b": 10.525, "c": 6.076, "beta": 109.47}, "sites": [["Gd", "2a", 0, 0, 0], ["Gd", "4g", 0, 0.3336, 0], ["Gd", "4h", 0, 0.1667, 0.5], ["Y", "2d", 0, 0.5, 0.5], ["N", "4i", 0.2519, 0, 0.7489], ["N", "8j", 0.2485, 0.3345, 0.7488]], "relaxed_in": "r²SCAN", "starting_structure": "a guess, made by putting other elements into another crystal's structure, and relaxing or resizing it with learned potentials"}, "values": {"plasma_frequency_eV": 0.93, "rms_fermi_velocity_1e5_m_per_s": 4.58, "resistivity_times_mean_free_path_1e-16_ohm_m2": 294, "lowest_plasma_frequency_eV": 0.92, "highest_plasma_frequency_eV": 0.93, "resistivity_times_mean_free_path_along_best_axis_1e-16_ohm_m2": 290, "resistivity_times_mean_free_path_along_worst_axis_1e-16_ohm_m2": 296, "spin_polarisation_of_current_percent": 100}, "ground_state": {"method": "r²SCAN", "program": "dft", "energy_above_hull_meV_per_atom": 2, "magnetic_order": "ferromagnetic"}, "notes_on_the_results": {"notes": ["The plasma frequency is 0.93 eV along [101], 0.92 along b and 0.92 along [10−1], with a root mean square of 0.93.", "The resistivity times λ is 290 × 10⁻¹⁶ Ω m² at 2° from [101], 295 at 2° from [10−1] and 296 along b, with a harmonic mean of 294.", "The mean plasma frequency is 0.93 eV for the majority spin and 0.00 eV for the minority spin, which add in squares. In these sums the two spins have 0.02 and 0.00 states per eV and atom. With one relaxation time, the current's spin polarisation is 100%, in favour of the majority spin.", "In this method it has few carriers, whose number rests on a slight overlap of the bands, so these figures are only rough.", "The remaining notes are on the crystal's structure and ground state.", "The gap depends on the magnetic order: on the k-points of the final runs in r²SCAN, an order with opposed spins at +4.9 meV per Gd has a gap of about 0.4 eV, where the given order has none.", "The ground state's bands, in r²SCAN, touch or overlap only slightly, and that functional can close a real gap."]}, "run_times": {"this_property": ["r²SCAN single point with band energies, 7 runs (12 atoms, 8×8×8 k-mesh, spin-polarised): from 42 s (bands at 301 k-points) to 68 s (bands at 320 k-points) on 16 vCPUs (Intel Xeon), summing to 6.2 min.", "BoltzTraP2, band interpolation and Boltzmann transport, 3 runs (12 atoms): from 4 s (5 bands, 150 irreducible k-points) to 6 s (6 bands, 904 irreducible k-points) on 4 vCPUs (Intel Xeon), summing to 14 s.", "Together these used 1.7 vCPU-hours."]}}